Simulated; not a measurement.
{"formula": "Na9GdSi4S12", "space_group": "C2", "property": "refractive index and optical absorption", "method": {"name": "r²SCAN by independent particles, moved to HSE06's gap, without excitons, local fields, phonons or spin–orbit coupling", "program": "dft", "known_error": "We have no test on magnets, and in our tests on 54 other crystals with direct gaps over 1.2 eV, it missed the refractive index measured below the gap by 3% on average."}, "notes": ["In a magnet one shift for all transitions is crude, and those within an ion's own shell, which colour many such crystals, are missing. r²SCAN misplaces the f levels of Gd, so the transitions from or to them are unreliable.", "The onsets share the error of HSE06's gap. In our tests on 150 semiconductors to which it gave 1 to 4 eV, HSE06 missed the measured gap by 0.3 eV on average, and was up to about 1 eV too narrow in ionic ones.", "Coordinates of k are in the reciprocal axes of the conventional cell.", "The remaining notes are on the crystal's structure and ground state.", "The gap in r²SCAN is typically 20 to 30% too narrow, by our tests.", "r²SCAN can choose the wrong magnetic order, or give one to a crystal that really has none."], "caution": "The crystal's structure or ground state is in some doubt; see the notes after the results.", "structure": {"cell": {"a": 14.687, "b": 11.531, "c": 6.682, "beta": 98.63}, "sites": [["Na", "2a", 0, 0, 0], ["Na", "2a", 0, 0.3177, 0], ["Na", "2b", 0, 0.8426, 0.5], ["Na", "4c", 0.2453, 0.1676, 0.2391], ["Na", "4c", 0.2473, 0.9856, 0.7535], ["Na", "4c", 0.2484, 0.8415, 0.2533], ["Gd", "2b", 0, 0.4977, 0.5], ["Si", "4c", 0.0788, 0.6662, 0.0233], ["Si", "4c", 0.0796, 0.1615, 0.533], ["S", "4c", 0.1176, 0.3236, 0.3952], ["S", "4c", 0.1176, 0.5113, 0.8742], ["S", "4c", 0.1194, 0.6545, 0.3465], ["S", "4c", 0.1262, 0.817, 0.8945], ["S", "4c", 0.1267, 0.0149, 0.3864], ["S", "4c", 0.1268, 0.1644, 0.8472]], "relaxed_in": "r²SCAN", "starting_structure": "a guess, made by putting other elements into another crystal's structure, and relaxing or resizing it with learned potentials"}, "values": {"refractive_index_at_long_wavelengths": 2.02, "electronic_permittivity": 4.09, "refractive_index_at_589_nm": 2.08, "refractive_index_at_589_nm_by_polarisation": {"perpendicular to the bc plane": 2.02, "along c": 2.11, "along b": 2.11}, "birefringence_at_long_wavelengths": 0.085, "birefringence_at_589_nm": 0.093, "abbe_number": 24, "onset_of_direct_absorption_at_1_per_μm_eV": 4.09, "onset_above_band_gap_eV": 0.66, "onset_of_direct_absorption_at_10_per_μm_eV": 5.13, "direct_absorption_at_589_nm_per_μm": 0, "efficiency_of_an_ideal_solar_cell_0.5_μm_thick_by_direct_absorption_percent": 0.2}, "ground_state": {"method": "r²SCAN", "program": "dft", "energy_above_hull_meV_per_atom": 0, "magnetic_order": "ferromagnetic", "kind_of_order_is_decided_in_this_method": false}, "notes_on_the_results": {"notes": ["Every transition is moved up by 1.19 eV, which makes the least direct gap 3.53 eV, as in HSE06. The band gap in HSE06 is 3.43 eV, and without phonons nothing is absorbed between the two. The calculated cell is nearly 2 copies of a smaller one, whose bands it folds together, so the least direct gap here may be an indirect gap of that smaller cell.", "The transition across r²SCAN's least direct gap, at the zone-boundary point k = (1, 0, −0.5) in this cell's folded zone, is forbidden or nearly so: its Kane energy 2|p|²/m is under 0.01 eV. The first transition at that point whose mean Kane energy is 1 eV or more lies 1.76 eV higher.", "Direct absorption that is under 1 per μm, but can still matter in a thick piece, begins at the least direct gap of 3.53 eV.", "Some polarisation reaches 1 per μm at 4.07 eV, and at 4.30 eV all of them do, a spread of 0.23 eV. The first polarisation lies along b and the last at 25° from a, 90° apart.", "Up to 11 eV, the mean ε₂, smoothed by 0.1 eV, has peaks of 7.0 at 7.6 eV and 7.6 at 9.1 eV.", "The remaining notes are on the crystal's structure and ground state.", "The magnetic order is undecided, since the lowest states are too close to rank with confidence."]}, "run_times": {"this_property": ["HSE06 single point with band energies, 2 runs (26 atoms, 12 k-points, spin-polarised): 29 s (bands at 1 k-point) and 93 s (bands at 3 k-points) on 16 vCPUs (AMD EPYC).", "r²SCAN single point with independent-particle optics (26 atoms, 80 k-points, 215 bands, k·p interpolation between the k-points, spin-polarised): 87 s on 16 vCPUs (AMD EPYC).", "r²SCAN single point with independent-particle optics (26 atoms, 80 k-points, 1 k-point for the optics, 55 empty bands, spin-polarised): 5.6 min on 16 vCPUs (Intel Xeon).", "Together these used 2.4 vCPU-hours."]}}